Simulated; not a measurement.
{"formula": "AuSiAs", "space_group": "C2", "property": "Seebeck coefficient against doping and temperature", "of": {"carriers": "holes"}, "method": {"name": "Boltzmann equation at a constant relaxation time, on HSE06's bands with spin–orbit coupling, as our own script fitted them to its levels and r²SCAN's", "program": "The DFT code and BoltzTraP2 26.3.1", "known_error": "In our tests on 16 doped crystals with gaps under 1 eV in r²SCAN, it missed 66 measured coefficients by 20 μV/K in the median, and nine in ten by under 70."}, "notes": ["BoltzTraP2 interpolated the bands from 621 k-points that symmetry leaves distinct, and misses further points near the edges by about 3 meV.", "Each mass is that of one parabolic band with as many holes and the same conductivity or Seebeck coefficient. Those are of the holes alone, and count the undoped crystal's own among them.", "The values without an axis are for grains of all orientations side by side. In so low a symmetry the axes are the conductivity's principal ones, which are found anew at each doping and temperature.", "While one sign of carrier conducts, the coefficient depends on how the relaxation time changes with energy, and not on its length. The second set of values has scattering in proportion to the density of states, which in doped crystals missed measurements by more, nearly always falling short, and sometimes had the wrong sign.", "Doping only moves the Fermi level in the static crystal's bands, which is crude at 10²¹ per cm³. Phonon drag and polarons are left out, and whether the crystal can be so doped or so heated isn't calculated."], "caution": "Some of these results are doubtful; see the notes after them.", "structure": {"cell": {"a": 7.409, "b": 6.152, "c": 6.238, "beta": 119.1}, "sites": [["Au", "4c", 0.2497, 0, 0.2624], ["Si", "4c", 0.1812, 0.8664, 0.5776], ["As", "4c", 0.1881, 0.618, 0.0882]], "relaxed_in": "r²SCAN", "starting_structure": "a guess, made by putting other elements into another crystal's structure, and relaxing or resizing it with learned potentials"}, "values": {"net_doping_per_cm3": [1e+18, 1e+19, 1e+20, 1e+21], "seebeck_coefficient_microvolt_per_K": {"300 K": [457, 272, 135, 45], "600 K": [600, 405, 225, 87], "900 K": [353, 467, 284, 121]}, "seebeck_coefficient_with_scattering_by_density_of_states_microvolt_per_K": {"300 K": [339, 159, 54, 18], "600 K": [476, 283, 124, 38], "900 K": [301, 357, 184, 60]}, "seebeck_coefficient_by_axis_microvolt_per_K": {"best conducting": {"300 K": [444, 258, 117, 40], "600 K": [575, 381, 203, 80], "900 K": [374, 447, 265, 116]}, "second": {"300 K": [494, 311, 172, 49], "600 K": [642, 445, 257, 90], "900 K": [488, 495, 304, 122]}, "third": {"300 K": [493, 312, 168, 56], "600 K": [641, 449, 262, 104], "900 K": [-36, 480, 316, 138]}}, "conductivity_over_relaxation_time_1e18_per_ohm_m_s": {"300 K": [0.12, 1.2, 11, 85], "600 K": [0.1, 1.0, 9.8, 81], "900 K": [0.17, 0.93, 8.9, 76]}, "conductivity_over_relaxation_time_by_axis_1e18_per_ohm_m_s": {"best conducting": {"300 K": [0.26, 2.5, 21, 120], "600 K": [0.2, 1.9, 17, 120], "900 K": [0.28, 1.6, 15, 110]}, "second": {"300 K": [0.074, 0.75, 8.8, 110], "600 K": [0.092, 0.93, 9.8, 100], "900 K": [0.16, 0.97, 9.8, 93]}, "third": {"300 K": [0.017, 0.18, 2.1, 26], "600 K": [0.022, 0.22, 2.3, 26], "900 K": [0.071, 0.24, 2.4, 25]}}, "undoped_seebeck_coefficient_microvolt_per_K": {"600 K": 96, "900 K": 67}, "undoped_seebeck_coefficient_with_scattering_by_density_of_states_microvolt_per_K": {"600 K": 129, "900 K": 77}, "undoped_seebeck_coefficient_by_axis_microvolt_per_K": {"best conducting": {"600 K": 193, "900 K": 111}, "second": {"600 K": 401, "900 K": 275}, "third": {"600 K": -532, "900 K": -334}}, "undoped_conductivity_over_relaxation_time_1e18_per_ohm_m_s": {"600 K": 0.0049, "900 K": 0.14}, "undoped_conductivity_over_relaxation_time_by_axis_1e18_per_ohm_m_s": {"best conducting": {"600 K": 0.0083, "900 K": 0.22}, "second": {"600 K": 0.0034, "900 K": 0.11}, "third": {"600 K": 0.003, "900 K": 0.083}}, "undoped_carriers_of_each_sign_per_cm3": {"600 K": 2.6e+16, "900 K": 8.3e+17}, "fermi_level_below_the_valence_band_top_eV": {"300 K": [-0.06, 0.01, 0.1, 0.29], "600 K": [-0.2, -0.08, 0.06, 0.27], "900 K": [-0.34, -0.19, 0.0, 0.25]}, "conductivity_mass_in_electron_masses": {"300 K": [0.24, 0.24, 0.27, 0.33], "600 K": [0.27, 0.28, 0.29, 0.35], "900 K": [0.31, 0.31, 0.31, 0.37]}, "seebeck_mass_in_electron_masses": {"300 K": [0.75, 0.82, 1.1, 1.5], "600 K": [1.1, 1.2, 1.3, 1.5], "900 K": [1.3, 1.3, 1.4, 1.5]}, "highest_power_factor_over_relaxation_time_1e10_W_per_m_K2_s": {"300 K": 23, "600 K": 67, "900 K": 110}, "doping_at_that_power_factor_per_cm3": {"300 K": 3e+20, "600 K": 5e+20, "900 K": 7e+20}, "seebeck_coefficient_at_that_power_factor_microvolt_per_K": {"300 K": 87, "600 K": 127, "900 K": 145}, "with_a_coefficient_of_at_least_100_microvolt_per_K": {"highest_power_factor_over_relaxation_time_1e10_W_per_m_K2_s": {"300 K": 22}, "doping_at_that_power_factor_per_cm3": {"300 K": 2e+20}, "seebeck_coefficient_at_that_power_factor_microvolt_per_K": {"300 K": 102}}, "gap_of_these_bands_eV": 0.78}, "ground_state": {"method": "r²SCAN", "program": "dft", "energy_above_hull_meV_per_atom": 46, "magnetic_order": "none"}, "notes_on_the_results": {"notes": ["The bands are r²SCAN's, corrected by a fit to HSE06's own levels at 62 k-points. Near the edges the fit misses a point that is left out of it by about 4 meV, on average.", "The bands have a gap of 0.78 eV, against a gap of 0.60 eV in r²SCAN with spin–orbit coupling. HSE06 was made self-consistent on a thin k-mesh, which can widen a narrow gap by about 0.05 eV.", "Within 0.3 eV of their top, the valence bands have maxima at a point near k = (0.62, 0, −0.32) (2 valleys, in one spin–orbit branch), at a point near k = (0.64, 0, −0.32) (2 valleys, in one spin–orbit branch, 0.04 eV lower), at a point near k = (0.46, 0.46, −0.46) (4 valleys, in one spin–orbit branch, 0.08 eV lower), at a point near k = (0, 0.57, 0) (2 valleys, in one spin–orbit branch, 0.12 eV lower) and further off at other points. Here k is in the reciprocal axes of the conventional cell. Valleys with a barrier of under 15 meV between them count as one. Where the coupling parts the spins, a valley that is named for a point may lie beside it.", "The undoped crystal's own electrons and holes change the coefficient by 10 μV/K or more up to 10¹⁸ per cm³ at 900 K, and the second set's often at heavier doping and lower temperature too. Those values hang on the gap, and on giving electrons and holes the same relaxation time.", "The undoped values hang on the gap, and the coefficient above all on the assumption that electrons and holes have the same relaxation time. At 600 K they hold only for a perfect crystal, since a real one's defects can outnumber so few carriers. At 300 K the gap is too wide for the sums to give them.", "The highest power factor is sought among the dopings of 10¹⁷ to 10²¹ per cm³ that give the coefficient the carriers' own sign, and leave the Fermi level within 0.5 eV of the gap. At 300 K its coefficient is under 100 μV/K in size, so the carriers' own conduction of heat would leave a poor thermoelectric.", "The remaining notes are on the crystal's structure and ground state.", "The crystal lies 46 meV per atom above another structure of this formula, one from our own calculations in space group Cc.", "At its size, the gap in r²SCAN is typically 20 to 40% too narrow, by our tests, and can be under half the real one."]}, "run_times": {"this_property": ["r²SCAN+SOC single point with band energies, 8 runs (6 atoms, 144 k-points): from 13 s (bands at 14 k-points) to 30 s (bands at 151 k-points) on 16 vCPUs (AMD EPYC), summing to 2.8 min.", "Gaussian-process model of a hybrid's correction to the bands, 3 runs: 2 s each on 4 vCPUs (AMD EPYC), summing to 6 s.", "HSE06+SOC single point with band energies, 2 runs (6 atoms, 36 k-points, light settings): 61 s (bands at 20 k-points) and 65 s (bands at 28 k-points) on 16 vCPUs (AMD EPYC).", "BoltzTraP2, band interpolation and Boltzmann transport (6 atoms, 10 bands, 621 irreducible k-points): 11 s on 4 vCPUs (AMD EPYC).", "BoltzTraP2, band interpolation and search for valleys (6 atoms, 10 bands, 621 irreducible k-points): 7 s on 4 vCPUs (AMD EPYC).", "Together these used 80 vCPU-minutes."]}}